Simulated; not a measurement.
{"subject": "Diffusion of C as an interstitial along the (101)[010] symmetric tilt boundary of CuAl2 (θ phase)", "series": ["Interstitials diffusing along the (101)[010] symmetric tilt boundary of CuAl2 (θ phase), in which the moving element changes", "Diffusion of C as an interstitial along grain boundaries of CuAl2 (θ phase), in which the boundary changes"], "method": "Plane-wave PAW r²SCAN, at a cutoff of 450 eV, with no spin–orbit coupling, zero-point energy, tunnelling or entropy. The periodic cell has 168 sites and one defect, 9.8 Å from its images. Its size is fixed, as are the atoms at its second boundary, 13.3 Å away. The perfect crystal's cell has 96 sites, and meshes that are about as dense. A learned potential proposed the defect's forms and the hops between them, some of several atoms at once, within about 4.5 Å of the boundary. An optimiser of ours then relaxed on r²SCAN's forces the forms that might be lowest, and the forms and saddles of the lowest routes, aiming at 0.03 eV/Å, on 4 k-points and with a Gaussian smearing of 0.25 eV. Those runs had no spin. Hops in which atoms pass from site to site in a ring round the cell, or that take an antisite about half its width from the rest of the defect, were left out. Each relaxed hop was traced from end to end, in steps that move no atom by more than about 1 Å, so a short one may have no points but its ends and its top. No frequencies were calculated. Each energy is a single point on 23 k-points, with a search for lower electronic states, extrapolated from a smearing of 0.15 eV. There the program solves a few k-points and interpolates to the rest, and the search's trials take a coarser mesh. The other methods are such single points on r²SCAN's deciding structures, on 23 k-points, scaled to their own volume of CuAl2: PBEsol (390 eV, lengths × 1.0011) and RPBE (390 eV, lengths × 1.0199). Lengths, charges and moments are r²SCAN's. A route is a chain of hops that carries C on without end, at least partly along the named direction, and its migration barrier is its highest point over that defect's lowest form. Each migration barrier counts from the lowest state in its own cell, so where the boundary binds the mover it can have a higher one than the crystal and still carry more.", "known_errors": "In random cases without a gap, a second search, twice as hard and on another potential, changed the easiest direction's value by 0.03 eV on average (2% of the mean value), and by over 0.1 eV in 4 of 32, and the other direction's by 0.02 eV on average (1% of the mean value), and by over 0.1 eV in 3 of 32. In tests, mostly of metals' grain boundaries, a new search in a cell of about twice the area changed the easiest direction's value by 0.15 eV on average (8% of the mean value), and by over 0.1 eV in 7 of 12, and the other direction's by 0.13 eV on average (6% of the mean value), and by over 0.1 eV in 3 of 11. One ordered boundary or interface at 0 K isn't a real one, which is more disordered and has many routes.", "lab_check": "Too few measurements could be compared to pass or fail our migration barriers in conducting compounds. The mean error of r²SCAN was 1.56 eV for 3 loosely measured activation energies of guests in films of TiN (205% of their size, with all of ours too high). Such measurements disagree widely, and a film may have open gaps between its grains.", "clean_boundary": {"method": "r²SCAN", "crystal": "θ phase", "disorientation_deg": 77.37, "energy_J_m2": 0.232, "excess_volume_A": 0.16, "work_of_separation_J_m2": 2.21, "roomiest_hole_radius_A": 1.97, "roomiest_hole_radius_in_the_bulk_A": 1.85, "repeat_in_coincidence_cells": 1, "found_by": "A search of 2,770 trials on interatomic potentials, ranked by the learned PET-MAD, varied the grains' slide, the boundary's number of atoms and its repeat, at the crystal's composition. r²SCAN relaxed the lowest candidates, and this is the lowest of those that ended soundly, or the simplest that ties with it. Another form lies within 3% of its energy."}, "in_the_perfect_crystal": [{"defect": "C as an interstitial", "searched": {"PET-MAD": {"starts": 31, "forms": 4, "paths": 105}, "r²SCAN": {"forms": 1, "paths": 1, "further_tops_looked_at": 8}}, "forms": [{"form": "A", "C": {"neighbours_A": {"Al": [1.95, 1.95, 1.95, 1.96]}, "next_atom_beyond_those_A": 3.04, "Voronoi_volume_A3": 10.8, "Bader_charge_e": -2.75}, "over_the_lowest_form_eV": {"r²SCAN": 0.0}}], "main_hops": [{"hop": 1, "between_forms": ["A", "A"], "atoms_that_move_A": [["C", 2.4]], "C_at_the_top": {"neighbours_A": {"Al": [1.95, 1.96, 2.09, 2.36, 2.39], "Cu": [2.26, 2.26]}, "next_atom_beyond_those_A": 3.07, "Voronoi_volume_A3": 9.4, "Bader_charge_e": -2.74}, "top_over_its_two_ends_eV": {"r²SCAN": [0.85, 0.85]}, "top_over_the_lowest_form_eV": {"r²SCAN": 0.85}}], "lowest_route_in_any_direction": {"hops_in_a_repeat": 2, "repeat_A": 4.8, "highest_hop": 1, "migration_barrier_eV": {"r²SCAN": 0.85, "PBEsol": 0.72, "RPBE": 0.78}}}], "at_the_boundary": [{"defect": "C as an interstitial", "searched": {"PET-MAD": {"starts": 106, "forms": 19, "paths": 594}, "r²SCAN": {"forms": 4, "paths": 3, "further_tops_looked_at": 12}}, "forms": [{"form": "A", "C": {"height_A": 0.01, "neighbours_A": {"Al": [1.94, 1.99, 1.99, 2.01, 2.03]}, "next_atom_beyond_those_A": 2.95, "Voronoi_volume_A3": 10.0}, "over_the_lowest_form_eV": {"r²SCAN": 0.0}}, {"form": "B", "C": {"height_A": 1.41, "neighbours_A": {"Al": [1.97, 2.04, 2.08, 2.16, 2.18], "Cu": [2.3]}, "next_atom_beyond_those_A": 3.14, "Voronoi_volume_A3": 10.0}, "over_the_lowest_form_eV": {"r²SCAN": 0.66}}, {"form": "C", "C": {"height_A": 1.8, "neighbours_A": {"Al": [1.98, 2.02, 2.05, 2.06], "Cu": [2.28]}, "next_atom_beyond_those_A": 2.84, "Voronoi_volume_A3": 10.4}, "over_the_lowest_form_eV": {"r²SCAN": 0.8}}], "main_hops": [{"hop": 1, "between_forms": ["C", "B"], "atoms_that_move_A": [["C", 0.83]], "C_at_the_top": {"height_A": 1.8, "neighbours_A": {"Al": [1.98, 2.02, 2.05, 2.06], "Cu": [2.28]}, "next_atom_beyond_those_A": 2.84, "Voronoi_volume_A3": 10.4}, "top": "Its higher end, as no barrier was found between the two.", "top_over_its_two_ends_eV": {"r²SCAN": [0.0, 0.13]}, "top_over_the_lowest_form_eV": {"r²SCAN": 0.8}}, {"hop": 2, "between_forms": ["A", "B"], "atoms_that_move_A": [["C", 2.03]], "C_at_the_top": {"height_A": 0.56, "neighbours_A": {"Al": [1.94, 1.99, 2.03, 2.21], "Cu": [2.13]}, "next_atom_beyond_those_A": 2.72, "Voronoi_volume_A3": 10.6}, "top_over_its_two_ends_eV": {"r²SCAN": [1.23, 0.57]}, "top_over_the_lowest_form_eV": {"r²SCAN": 1.23}}, {"hop": 3, "between_forms": ["A", "C"], "atoms_that_move_A": [["C", 3.96]], "C_at_the_top": {"height_A": 0.94, "neighbours_A": {"Al": [1.94, 1.96, 2.39], "Cu": [2.09, 2.1]}, "next_atom_beyond_those_A": 2.73, "Voronoi_volume_A3": 10.8}, "top_over_its_two_ends_eV": {"r²SCAN": [2.01, 1.21]}, "top_over_the_lowest_form_eV": {"r²SCAN": 2.01}}], "lowest_route_along_[010]": {"hops_in_a_repeat": 3, "repeat_A": {"[010]": 3.0, "[-101]": 3.84}, "highest_hop": 3, "migration_barrier_eV": {"r²SCAN": 2.01, "PBEsol": 1.84, "RPBE": 1.85}}, "lowest_route_along_[-101]": {"hops_in_a_repeat": 3, "repeat_A": {"[010]": 3.0, "[-101]": 3.84}, "highest_hop": 3, "migration_barrier_eV": {"r²SCAN": 2.01, "PBEsol": 1.84, "RPBE": 1.85}}}], "result": {"in the perfect crystal": {"migration_barrier_eV": {"r²SCAN": 0.85, "PBEsol": 0.72, "RPBE": 0.78}}, "along [010]": {"migration_barrier_eV": {"r²SCAN": 2.01, "PBEsol": 1.84, "RPBE": 1.85}}, "along [-101]": {"migration_barrier_eV": {"r²SCAN": 2.01, "PBEsol": 1.84, "RPBE": 1.85}}, "easiest_top_over_the_lowest_state_in_the_perfect_crystal_eV": {"r²SCAN": 1.37, "PBEsol": 1.22, "RPBE": 1.24}, "easiest_direction_less_the_perfect_crystal_eV": {"r²SCAN": 1.16, "PBEsol": 1.12, "RPBE": 1.08}, "with_the_segregation_energy_counted": {"about": "That difference plus the segregation energy is the change in the activation energy of the flux that this defect carries, while it's dilute and in equilibrium with the perfect crystal. A strongly bound one soon fills its sites, and then gains less. Another defect may carry more.", "easiest_direction_less_the_perfect_crystal_eV": {"r²SCAN": 0.52, "PBEsol": 0.5, "RPBE": 0.46}, "agreement": "The methods agree on the sign. In r²SCAN, PBEsol and RPBE that flux has a higher activation energy along the boundary. They span 0.06 eV, or 12% of the largest."}, "log10_rates": {"about": "The common logarithm of (kT/h) exp(−E/kT), per second, with that migration barrier as E. The prefactor is assumed, and entropies and correlation are left out, so it may be off by a few powers of ten. It's for a defect that is already there.", "at_100_C": {"easiest direction": {"r²SCAN": -14.3, "PBEsol": -12.0, "RPBE": -12.1, "spread": 2.3}, "perfect crystal": {"r²SCAN": 1.4, "PBEsol": 3.2, "RPBE": 2.4, "spread": 1.8}}, "at_400_C": {"easiest direction": {"r²SCAN": -1.9, "PBEsol": -0.6, "RPBE": -0.7, "spread": 1.3}, "perfect crystal": {"r²SCAN": 6.8, "PBEsol": 7.8, "RPBE": 7.3, "spread": 1.0}}}}, "structures": {"of": "C as an interstitial, at the boundary, relaxed in r²SCAN", "cell_A": [[9.0021, -3.8423, 0.0], [6.0014, 7.6847, 0.0], [0.0, 0.0, 26.5595]], "boundary_at_z_A": 13.28, "symbols": "Al Al Cu Al Cu Cu Al Al Al Cu Al Cu Cu Al Al Al Cu Al Cu Cu Al Al Al Cu Al Cu Cu Al Al Al Cu Al Al Cu Al Al Cu Al Al Cu Al Al Cu Al Al Al Cu Al Cu Al Al Cu Al Al Cu Al Al Cu Al Al Cu Al Al Al Al Cu Al Al Cu Al Al Cu Al Al Cu Al Al Cu Al Al Al Cu Al Cu Al Al Cu Al Al Cu Al Al Cu Al Al Cu Al Al Al Al Cu Al Al Cu Al Al Cu Al Al Cu Al Al Cu Al Al Al Cu Al Cu Al Al Cu Al Al Cu Al Al Cu Al Al Cu Al Al Al Al Cu Al Al Cu Al Al Cu Al Al Cu Al Al Cu Al Al Al Cu Al Cu Al Al Cu Al Al Cu Al Al Cu Al Al Cu Al Al C", "lowest_form_A": [[1.08, 3.94, 0.0], [-2.0, 4.81, 0.0], [0.04, 6.2, 0.0], [-0.94, 2.45, 1.57], [-0.03, 0.06, 1.96], [-0.03, 0.06, 24.6], [-0.94, 2.45, 24.99], [7.08, 3.94, 0.0], [4.01, 4.81, 0.0], [6.04, 6.2, 0.0], [5.07, 2.45, 1.57], [5.97, 0.06, 1.96], [5.97, 0.06, 24.6], [5.07, 2.45, 24.99], [4.08, 7.78, 0.0], [1.0, 8.65, 0.0], [3.04, 10.04, 0.0], [2.07, 6.29, 1.57], [2.97, 3.9, 1.96], [2.97, 3.9, 24.6], [2.07, 6.29, 24.99], [10.08, 7.78, 0.0], [7.01, 8.65, 0.0], [9.04, 10.04, 0.0], [8.07, 6.29, 1.57], [8.97, 3.9, 1.96], [8.97, 3.9, 24.6], [8.07, 6.29, 24.99], [-0.9, 5.44, 2.37], [0.96, 3.93, 3.5], [-0.0, 1.59, 3.81], [-2.05, 3.08, 4.18], [-0.95, 5.43, 5.37], [0.0, 3.08, 5.7], [2.05, 4.58, 6.04], [-2.04, 3.09, 7.24], [0.01, 4.58, 7.57], [0.97, 2.23, 7.91], [2.05, 4.56, 9.1], [-0.01, 6.07, 9.47], [-0.94, 3.71, 9.77], [0.98, 2.17, 10.92], [0.01, 7.66, 11.29], [1.09, 5.4, 11.61], [-1.3, 3.56, 13.29], [1.56, 3.29, 13.28], [-0.02, 1.4, 13.28], [1.08, 5.39, 14.96], [0.01, 7.66, 15.28], [0.98, 2.18, 15.65], [-0.93, 3.71, 16.79], [-0.01, 6.08, 17.1], [2.05, 4.56, 17.46], [0.97, 2.23, 18.66], [0.01, 4.58, 18.99], [-2.03, 3.09, 19.33], [2.05, 4.58, 20.52], [0.01, 3.08, 20.87], [-0.95, 5.42, 21.2], [-2.04, 3.08, 22.38], [-0.0, 1.59, 22.75], [0.96, 3.92, 23.06], [-0.9, 5.43, 24.2], [5.1, 5.43, 2.37], [6.96, 3.92, 3.5], [6.0, 1.59, 3.81], [3.96, 3.08, 4.18], [5.05, 5.44, 5.36], [6.0, 3.08, 5.7], [8.05, 4.58, 6.03], [3.96, 3.08, 7.23], [6.0, 4.59, 7.57], [6.97, 2.24, 7.91], [8.05, 4.6, 9.08], [6.0, 6.08, 9.44], [5.03, 3.76, 9.77], [6.88, 2.27, 10.92], [6.06, 7.59, 11.3], [6.94, 5.18, 11.68], [4.9, 3.71, 13.29], [8.16, 2.66, 13.28], [5.92, 1.5, 13.28], [6.94, 5.18, 14.89], [6.06, 7.59, 15.27], [6.88, 2.27, 15.65], [5.03, 3.76, 16.79], [6.0, 6.08, 17.12], [8.05, 4.6, 17.49], [6.97, 2.24, 18.66], [6.0, 4.59, 19.0], [3.97, 3.08, 19.33], [8.05, 4.58, 20.53], [6.0, 3.08, 20.87], [5.05, 5.43, 21.2], [3.96, 3.08, 22.39], [6.0, 1.59, 22.75], [6.96, 3.92, 23.06], [5.1, 5.43, 24.2], [2.1, 9.27, 2.37], [3.97, 7.76, 3.5], [3.0, 5.43, 3.81], [0.95, 6.93, 4.18], [2.05, 9.27, 5.36], [3.0, 6.92, 5.7], [5.04, 8.43, 6.03], [0.95, 6.92, 7.24], [3.01, 8.43, 7.56], [3.95, 6.08, 7.91], [5.05, 8.43, 9.1], [3.01, 9.92, 9.45], [2.04, 7.59, 9.76], [3.91, 6.09, 10.92], [3.03, 11.46, 11.32], [3.96, 9.06, 11.69], [2.02, 7.66, 13.3], [5.14, 6.65, 13.28], [3.09, 5.39, 13.28], [3.96, 9.05, 14.88], [3.03, 11.46, 15.25], [3.92, 6.09, 15.64], [2.04, 7.6, 16.8], [3.01, 9.92, 17.12], [5.05, 8.43, 17.47], [3.96, 6.08, 18.66], [3.01, 8.42, 19.0], [0.95, 6.93, 19.33], [5.04, 8.43, 20.53], [3.0, 6.92, 20.87], [2.05, 9.27, 21.2], [0.96, 6.93, 22.39], [3.0, 5.43, 22.75], [3.96, 7.76, 23.06], [2.1, 9.27, 24.2], [8.1, 9.28, 2.37], [9.97, 7.77, 3.5], [9.0, 5.43, 3.81], [6.95, 6.93, 4.18], [8.05, 9.27, 5.36], [9.01, 6.92, 5.69], [11.06, 8.42, 6.04], [6.96, 6.93, 7.22], [9.02, 8.43, 7.56], [9.97, 6.08, 7.89], [11.06, 8.42, 9.1], [9.04, 9.92, 9.46], [8.05, 7.58, 9.74], [9.91, 6.08, 10.89], [9.03, 11.44, 11.35], [9.9, 9.06, 11.72], [7.96, 7.53, 13.29], [10.9, 6.76, 13.28], [8.95, 5.25, 13.29], [9.9, 9.06, 14.86], [9.03, 11.44, 15.21], [9.91, 6.09, 15.68], [8.05, 7.58, 16.82], [9.04, 9.92, 17.11], [11.06, 8.42, 17.46], [9.98, 6.08, 18.67], [9.02, 8.43, 19.0], [6.97, 6.93, 19.34], [11.06, 8.42, 20.52], [9.01, 6.93, 20.87], [8.05, 9.27, 21.2], [6.96, 6.93, 22.39], [9.0, 5.43, 22.75], [9.97, 7.77, 23.06], [8.1, 9.27, 24.2], [0.2, 4.79, 13.29]], "top_of_the_easiest_route_A": [[1.08, 3.94, 0.0], [-2.0, 4.81, 0.0], [0.04, 6.2, 0.0], [-0.94, 2.45, 1.57], [-0.03, 0.06, 1.96], [-0.03, 0.06, 24.6], [-0.94, 2.45, 24.99], [7.08, 3.94, 0.0], [4.01, 4.81, 0.0], [6.04, 6.2, 0.0], [5.07, 2.45, 1.57], [5.97, 0.06, 1.96], [5.97, 0.06, 24.6], [5.07, 2.45, 24.99], [4.08, 7.78, 0.0], [1.0, 8.65, 0.0], [3.04, 10.04, 0.0], [2.07, 6.29, 1.57], [2.97, 3.9, 1.96], [2.97, 3.9, 24.6], [2.07, 6.29, 24.99], [10.08, 7.78, 0.0], [7.01, 8.65, 0.0], [9.04, 10.04, 0.0], [8.07, 6.29, 1.57], [8.97, 3.9, 1.96], [8.97, 3.9, 24.6], [8.07, 6.29, 24.99], [-0.9, 5.43, 2.37], [0.96, 3.92, 3.5], [-0.0, 1.58, 3.81], [-2.05, 3.08, 4.17], [-0.95, 5.42, 5.36], [-0.0, 3.06, 5.69], [2.05, 4.56, 6.03], [-2.04, 3.05, 7.24], [0.0, 4.55, 7.56], [0.96, 2.21, 7.9], [2.09, 4.57, 9.06], [-0.0, 6.06, 9.43], [-0.96, 3.71, 9.76], [0.94, 2.2, 10.89], [0.06, 7.67, 11.3], [0.9, 4.98, 11.53], [-1.01, 3.72, 13.34], [2.07, 2.83, 13.28], [0.03, 1.46, 13.29], [0.92, 5.13, 15.0], [0.0, 7.65, 15.31], [0.93, 2.26, 15.66], [-0.95, 3.78, 16.81], [0.01, 6.11, 17.16], [2.07, 4.6, 17.51], [0.97, 2.25, 18.67], [0.01, 4.6, 19.01], [-2.04, 3.1, 19.34], [2.05, 4.59, 20.53], [0.0, 3.09, 20.88], [-0.96, 5.44, 21.21], [-2.04, 3.09, 22.39], [0.0, 1.59, 22.76], [0.96, 3.93, 23.07], [-0.9, 5.43, 24.2], [5.1, 5.43, 2.37], [6.96, 3.92, 3.5], [6.0, 1.58, 3.81], [3.96, 3.08, 4.17], [5.05, 5.42, 5.37], [6.01, 3.07, 5.7], [8.05, 4.57, 6.04], [3.97, 3.07, 7.23], [6.01, 4.57, 7.57], [6.96, 2.21, 7.9], [8.07, 4.57, 9.09], [6.04, 6.05, 9.47], [5.09, 3.71, 9.77], [6.97, 2.24, 10.96], [6.06, 7.6, 11.32], [7.0, 5.21, 11.73], [4.91, 3.75, 13.28], [8.35, 2.7, 13.28], [6.06, 1.52, 13.28], [6.94, 5.21, 14.88], [6.07, 7.63, 15.26], [6.95, 2.29, 15.62], [5.06, 3.77, 16.78], [6.01, 6.11, 17.11], [8.05, 4.62, 17.5], [6.97, 2.26, 18.67], [6.0, 4.61, 18.99], [3.97, 3.1, 19.33], [8.05, 4.6, 20.53], [6.0, 3.1, 20.87], [5.05, 5.44, 21.2], [3.96, 3.09, 22.39], [6.0, 1.6, 22.76], [6.97, 3.93, 23.06], [5.1, 5.43, 24.2], [2.1, 9.27, 2.37], [3.97, 7.76, 3.51], [3.0, 5.42, 3.81], [0.96, 6.92, 4.18], [2.05, 9.26, 5.36], [3.0, 6.91, 5.7], [5.05, 8.4, 6.04], [0.96, 6.91, 7.24], [3.01, 8.41, 7.58], [3.99, 6.08, 7.91], [5.06, 8.39, 9.1], [3.0, 9.87, 9.49], [2.06, 7.54, 9.82], [3.94, 6.04, 10.92], [3.05, 11.47, 11.32], [4.08, 9.17, 11.7], [2.07, 7.78, 13.82], [5.1, 6.65, 13.3], [2.95, 5.36, 13.25], [4.08, 9.18, 14.9], [3.06, 11.51, 15.26], [3.92, 6.12, 15.64], [2.04, 7.62, 16.82], [3.02, 9.96, 17.11], [5.05, 8.45, 17.47], [3.97, 6.11, 18.66], [3.01, 8.45, 19.0], [0.96, 6.95, 19.36], [5.05, 8.44, 20.53], [3.01, 6.94, 20.87], [2.05, 9.28, 21.2], [0.96, 6.94, 22.39], [3.0, 5.44, 22.75], [3.96, 7.77, 23.06], [2.1, 9.27, 24.2], [8.1, 9.27, 2.36], [9.96, 7.76, 3.5], [9.0, 5.42, 3.81], [6.95, 6.91, 4.17], [8.05, 9.26, 5.36], [9.0, 6.91, 5.69], [11.06, 8.4, 6.04], [6.96, 6.91, 7.23], [9.01, 8.41, 7.56], [9.98, 6.07, 7.9], [11.06, 8.39, 9.1], [9.03, 9.89, 9.44], [8.04, 7.57, 9.74], [9.91, 6.13, 10.92], [9.1, 11.4, 11.3], [10.0, 9.06, 11.71], [7.97, 7.6, 13.35], [11.04, 6.73, 13.3], [8.97, 5.35, 13.33], [10.01, 9.12, 14.86], [9.05, 11.5, 15.24], [9.92, 6.13, 15.67], [8.06, 7.61, 16.8], [9.02, 9.95, 17.1], [11.06, 8.46, 17.47], [9.98, 6.11, 18.66], [9.01, 8.45, 18.99], [6.97, 6.95, 19.34], [11.05, 8.44, 20.53], [9.01, 6.94, 20.87], [8.05, 9.28, 21.2], [6.97, 6.94, 22.39], [9.0, 5.44, 22.75], [9.97, 7.77, 23.06], [8.1, 9.27, 24.2], [1.54, 6.64, 12.34]]}, "run_times": ["search for forms and paths on the learned potential PET-MAD (169 atoms): 3,359 s on 16 vCPUs (Intel Xeon).", "r²SCAN relaxations of forms, paths and saddles in the DFT code, 21 runs (97 to 169 atoms): 67 to 2,042 s each on 8 vCPUs (AMD EPYC, AMD EPYC 9755, Intel Xeon).", "search for forms and paths on the learned potential PET-MAD, 16 runs (97 to 169 atoms): 3 to 4,378 s each on 8 vCPUs (AMD EPYC, Intel Xeon).", "r²SCAN single point, with a search for lower electronic states, in the DFT code, 5 runs (169 atoms): 29 to 38 s each on one H100.", "PBEsol stresses of the perfect crystal, for its lattice, in the DFT code (6 atoms): 51 s on 16 vCPUs (AMD EPYC).", "PBEsol single point, with a search for lower electronic states, in the DFT code, 3 runs (168 to 169 atoms): 22 to 24 s each on one H100.", "RPBE stresses of the perfect crystal, for its lattice, in the DFT code (6 atoms): 49 s on 16 vCPUs (AMD EPYC).", "RPBE single point, with a search for lower electronic states, in the DFT code, 3 runs (168 to 169 atoms): 19 to 27 s each on one H100.", "r²SCAN single point, with a search for lower electronic states, in the DFT code (168 atoms): 33 s on one H200.", "r²SCAN single point, with a search for lower electronic states, in the DFT code, 3 runs (96 to 97 atoms): 247 to 390 s each on 8 vCPUs (AMD EPYC, Intel Xeon).", "PBEsol single point, with a search for lower electronic states, in the DFT code, 3 runs (96 to 97 atoms): 158 to 239 s each on 8 vCPUs (AMD EPYC).", "RPBE single point, with a search for lower electronic states, in the DFT code, 3 runs (96 to 97 atoms): 126 to 181 s each on 8 vCPUs (AMD EPYC, Intel Xeon)."]}